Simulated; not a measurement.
{"material": "Fm-3m Ag(100) on Fm-3m LuN(100)", "family": "metals on semiconductors and insulators", "design": {"substrate": "LuN", "film": "Ag", "fit": 1}, "method": "One abrupt interface between two stoichiometric slabs in vacuum, at 0 K, with the film strained to the substrate. Indices are on the axes of each space group's standard setting. Each crystal was relaxed beforehand in r²SCAN+rVV10 in VASP. The learned potential PET-MAD ranked its faces and endings, and with D3 chose the arrangement, and but for magnetic metals and some other magnets set the film's thinning and inner displacements and each slab's far face, which DFT holds as they are. r²SCAN+rVV10 in our DFT code (PAW, 480 eV, dipole correction) relaxed up to 6 Å on each side of the interface, and the same atoms of each slab alone, for up to three pairs of endings. The values are those of the pair with the highest work of separation less the cost of its two cuts, which is the potential's less what the bare slabs gain in DFT. Band edges are those of the unstrained bulk crystals in HSE06, plus any spin–orbit shift from r²SCAN in VASP, lined up by the atoms' potentials in each slab's middle, and followed to the interface along any field there.", "check_against_measurements": {"summary": "The barriers were compared with published measurements on 249 pairs, whatever face was measured and with a pair's two barriers related by its measured gap, and were 0.45 eV off for electrons and 0.53 for holes (root mean square), with the largest misses on wide gaps. Their differences between two substrates under one metal beat predicting none, though for electrons only narrowly without the gaps of over 5 eV, but those between two metals on one substrate didn't: they were 0.44 eV off against 0.38, though 70% of those measured at 0.2 eV or more had the right sign. The works were compared with those of 62 pairs, mostly from liquid drops on ceramics or glass and then raised by 28% (the median by which the solid metals' calculated surface energies exceed their liquids' measured surface tensions), and were 0.76 J/m² too high on average, most of all on nitrides, SiC and diamond, and their differences were worse than predicting none (1.04 against 0.54 J/m²). The dipole is unchecked. Where two metals' barriers were calculated to differ by 0.65 eV or more, the measured difference was typically a third of that, so a ranking of metals is the calculation's, and may not hold in real contacts. The 25 electron barriers that were calculated at 0.6 eV or less, with 1.5 eV or more for holes, were 0.5 eV too low on average. About a fifth of the library was added after this comparison: most of its magnets, ordered alloys and semimetals, every crystal of over 24 atoms, and those with Pr, Nd or a noble gas. Eleven electron barriers with those metals, seven of them Cr's, were then 0.77 eV off, or 0.43 without Cr on BN, which was 2.2 eV too low. Three more were stopped unfinished.", "properties": {"electron barrier": {"bar": "missed, with an error in a change of substrate of 0.63 eV, against a bar of 0.40 and 1.31 for predicting no change", "least_change_taken_as_resolved": "0.65 eV"}, "hole barrier": {"bar": "missed, with an error in a change of substrate of 0.80 eV, against a bar of 0.40 and 1.71 for predicting no change", "least_change_taken_as_resolved": "0.8 eV"}}, "failed": {"a barrier's change between two metals on one substrate": "an error of 0.44 eV, against a bar of 0.40 and 0.38 for predicting no change", "work of separation": "an error in a change of 1.04 J/m², against a bar of 0.45 and 0.54 for predicting no change"}}, "known_limit": "Against measurements of liquid metals on crystals with a gap, this method's works of separation did worse than predicting no change. They are those of ideal, clean faces, and can be many times the measured ones, above all on diamond, SiC and nitrides. Where our DFT code holds a lanthanide's 4f shell in the core, it uses pslibrary's PAW files with an added f projector. That projector was set by agreement with VASP, so a repeat in VASP isn't wholly independent.", "warnings": ["The 4f electrons of Lu are held in the core, as for a trivalent atom, by pslibrary's PAW files with an added f projector that was set by agreement with VASP.", "Nothing tests how far the two crystals would react in time, or whether this interface could be grown. Other faces, endings or oxygen contents can give very different values."], "caution": "Some of these results are doubtful; see the notes after them.", "substrate": {"formula": "LuN", "space_group": "Fm-3m", "lattice_lengths_A": [4.716, 4.716, 4.716], "face": "(100)", "cells_in_the_ending": 1, "outer_planes_before_relaxing": "LuN, LuN at 2.4 Å", "on_the_relaxed_bare_face": "each element's outermost atom lies at a depth of 0.0 Å for Lu and 0.0 Å for N", "hse06_gap_eV": 1.06, "r2scan_rvv10_gap_without_spin_orbit_coupling_eV": 0.58, "spin_orbit_coupling_included": true, "bare_ionisation_energy_eV": 3.94, "bare_electron_affinity_eV": 2.88}, "film": {"formula": "Ag", "space_group": "Fm-3m", "lattice_lengths_A": [4.083, 4.083, 4.083], "face": "(100)", "cells_in_the_ending": 1, "outer_planes_before_relaxing": "Ag, Ag at 2.0 Å", "note": "The lattice lengths are the unstrained crystal's, and the bare levels the strained film's.", "bare_work_function_eV": 4.24}, "fit": "5 cells of Ag(100) on 4 of LuN(100), with [031] along [011], in 44.5 Å² and 110 atoms; the film is strained by +3.3% and +3.3% in the plane and −4.6% along its normal", "values": {"electron_barrier_eV": -0.11, "hole_barrier_eV": 1.17, "work_of_separation_J_per_m2": 1.22, "shortest_distance_across_A": 2.48, "interface_dipole_eV": 1.47}, "standard_errors": {"electron_barrier_eV": 0.2, "hole_barrier_eV": 0.2, "interface_dipole_eV": 0.2}, "definitions": {"electron_barrier_eV": "The substrate's conduction edge less the Fermi level.", "hole_barrier_eV": "The Fermi level less the substrate's valence edge.", "work_of_separation_J_per_m2": "The energy to part the interface into two relaxed slabs, with the film still strained.", "shortest_distance_across_A": "The shortest distance between an atom of the substrate and one of the film.", "interface_dipole_eV": "How far joining raises the film's levels against the substrate's, from where a common vacuum level puts them.", "standard_errors": "Rough allowances for tied endings, a field in a slab, charge in r²SCAN's bands or a semimetal's gap on the k-mesh. They aren't statistical, and leave out the method's own error."}, "search": ["the learned potential PET-MAD, with D3's dispersion, relaxed 32 placings, and has a work of separation of 1.41 J/m² for this one", "LuN ends, before relaxing and in one cell of its face, in LuN, LuN at 2.4 Å"], "other_endings": [], "bonding": "shortest distance across 2.48 Å (Ag–N, the film's atom first); contacts within 1.17 times their covalent radii and 0.7 Å of both atoms' shortest: Ag–N 9.0 per nm² at 2.48 Å, Ag–Lu 20.2 per nm² at 2.90–3.15 Å", "structure": {"cell_A": [[6.669, 0.0, 0.0], [0.0, 6.669, 0.0], [0.0, 0.0, 48.0]], "symbols": "Lu N Lu N Lu N Lu N Lu N Lu N Lu N Lu N Lu N Lu N Lu N Lu N Lu N Lu N Lu N Lu N Lu N Lu N Lu N Lu N Lu N Lu N Lu N Lu N Lu N Lu N Lu N Lu N Lu N Lu N Lu N Lu N Lu N Lu N Lu N Lu N Lu N Lu N Lu N Lu N Ag Ag Ag Ag Ag Ag Ag Ag Ag Ag Ag Ag Ag Ag Ag Ag Ag Ag Ag Ag Ag Ag Ag Ag Ag Ag Ag Ag Ag Ag", "substrate_atoms": 80, "positions_from_the_learned_potential_A": [[1.67, 1.67, 7.34], [3.34, 3.34, 7.34], [0.0, 6.67, 9.64], [1.67, 1.67, 9.62], [1.67, 1.67, 11.98], [3.33, 0.0, 11.98], [0.0, 0.0, 14.34], [1.67, 1.67, 14.34], [1.67, 1.67, 16.7], [0.0, 0.0, 16.7], [0.0, 0.0, 19.06], [1.67, 1.67, 19.06], [1.67, 1.67, 21.42], [0.0, 0.0, 21.42], [0.0, 0.0, 23.77], [1.67, 1.67, 23.77], [1.67, 1.67, 26.12], [6.67, 0.0, 26.13], [6.67, 6.67, 28.45], [1.68, 1.68, 28.38], [1.67, 5.0, 7.34], [3.34, 0.0, 7.34], [0.0, 3.33, 9.64], [1.67, 5.0, 9.62], [1.67, 5.0, 11.98], [3.33, 3.33, 11.98], [0.0, 3.33, 14.34], [1.67, 5.0, 14.34], [1.67, 5.0, 16.7], [0.0, 3.33, 16.7], [0.0, 3.33, 19.06], [1.67, 5.0, 19.06], [1.67, 5.0, 21.42], [0.0, 3.33, 21.42], [0.0, 3.33, 23.77], [1.67, 5.0, 23.77], [1.66, 5.0, 26.12], [6.67, 3.34, 26.13], [6.67, 3.33, 28.46], [1.65, 5.02, 28.38], [5.0, 1.67, 7.34], [0.0, 3.34, 7.34], [3.34, 6.67, 9.64], [5.0, 1.67, 9.62], [5.0, 1.67, 11.98], [6.67, 0.0, 11.98], [3.33, 0.0, 14.34], [5.0, 1.67, 14.34], [5.0, 1.67, 16.7], [3.33, 0.0, 16.7], [3.33, 0.0, 19.06], [5.0, 1.67, 19.06], [5.0, 1.67, 21.42], [3.33, 0.0, 21.42], [3.33, 0.0, 23.77], [5.0, 1.67, 23.77], [5.01, 1.66, 26.12], [3.33, 0.0, 26.13], [3.33, 6.67, 28.45], [5.02, 1.66, 28.38], [5.0, 5.0, 7.34], [0.0, 0.0, 7.34], [3.34, 3.33, 9.64], [5.0, 5.0, 9.62], [5.0, 5.0, 11.98], [6.67, 3.33, 11.98], [3.33, 3.33, 14.34], [5.0, 5.0, 14.34], [5.0, 5.0, 16.7], [3.33, 3.33, 16.7], [3.33, 3.33, 19.06], [5.0, 5.0, 19.06], [5.0, 5.0, 21.42], [3.33, 3.33, 21.42], [3.33, 3.33, 23.77], [5.0, 5.0, 23.77], [5.0, 4.99, 26.12], [3.33, 3.34, 26.13], [3.33, 3.33, 28.45], [4.99, 4.99, 28.38], [5.33, 6.0, 40.66], [6.0, 1.33, 38.75], [5.33, 6.0, 36.8], [5.97, 1.36, 34.87], [5.46, 6.02, 32.93], [5.68, 1.49, 30.87], [6.66, 3.34, 40.66], [0.66, 5.34, 38.75], [6.67, 3.34, 36.8], [0.7, 5.31, 34.87], [6.66, 3.33, 32.83], [0.97, 5.18, 30.87], [2.66, 4.67, 40.66], [3.33, 0.0, 38.75], [2.67, 4.67, 36.8], [3.33, 0.0, 34.81], [2.68, 4.54, 32.93], [3.33, 0.0, 31.33], [3.99, 2.0, 40.66], [4.66, 4.0, 38.75], [4.0, 2.0, 36.8], [4.69, 4.04, 34.87], [3.98, 2.13, 32.93], [4.82, 4.32, 30.87], [1.33, 0.67, 40.66], [2.0, 2.67, 38.75], [1.33, 0.67, 36.8], [1.97, 2.64, 34.87], [1.2, 0.65, 32.93], [1.84, 2.35, 30.87]], "relaxed_positions_A": [[1.67, 1.67, 7.34], [3.34, 3.34, 7.34], [0.0, 6.67, 9.64], [1.67, 1.67, 9.62], [1.67, 1.67, 11.98], [3.33, 0.0, 11.98], [0.0, 0.0, 14.34], [1.67, 1.67, 14.34], [1.67, 1.67, 16.7], [0.0, 0.0, 16.7], [0.0, 0.0, 19.06], [1.67, 1.67, 19.06], [1.67, 1.67, 21.42], [0.0, 0.0, 21.42], [0.0, 0.0, 23.77], [1.67, 1.67, 23.77], [1.67, 1.67, 26.12], [6.67, 0.0, 26.14], [6.67, 6.67, 28.44], [1.68, 1.69, 28.39], [1.67, 5.0, 7.34], [3.34, 0.0, 7.34], [0.0, 3.33, 9.64], [1.67, 5.0, 9.62], [1.67, 5.0, 11.98], [3.33, 3.33, 11.98], [0.0, 3.33, 14.34], [1.67, 5.0, 14.34], [1.67, 5.0, 16.7], [0.0, 3.33, 16.7], [0.0, 3.33, 19.06], [1.67, 5.0, 19.06], [1.67, 5.0, 21.42], [0.0, 3.33, 21.42], [0.0, 3.33, 23.77], [1.67, 5.0, 23.77], [1.67, 5.01, 26.12], [6.67, 3.33, 26.13], [6.67, 3.34, 28.44], [1.64, 5.02, 28.39], [5.0, 1.67, 7.34], [0.0, 3.34, 7.34], [3.34, 6.67, 9.64], [5.0, 1.67, 9.62], [5.0, 1.67, 11.98], [6.67, 0.0, 11.98], [3.33, 0.0, 14.34], [5.0, 1.67, 14.34], [5.0, 1.67, 16.7], [3.33, 0.0, 16.7], [3.33, 0.0, 19.06], [5.0, 1.67, 19.06], [5.0, 1.67, 21.42], [3.33, 0.0, 21.42], [3.33, 0.0, 23.77], [5.0, 1.67, 23.77], [5.0, 1.66, 26.12], [3.33, 0.0, 26.14], [3.33, 6.67, 28.47], [5.02, 1.65, 28.39], [5.0, 5.0, 7.34], [0.0, 0.0, 7.34], [3.34, 3.33, 9.64], [5.0, 5.0, 9.62], [5.0, 5.0, 11.98], [6.67, 3.33, 11.98], [3.33, 3.33, 14.34], [5.0, 5.0, 14.34], [5.0, 5.0, 16.7], [3.33, 3.33, 16.7], [3.33, 3.33, 19.06], [5.0, 5.0, 19.06], [5.0, 5.0, 21.42], [3.33, 3.33, 21.42], [3.33, 3.33, 23.77], [5.0, 5.0, 23.77], [5.0, 5.0, 26.12], [3.33, 3.33, 26.14], [3.33, 3.33, 28.44], [4.99, 4.98, 28.39], [5.33, 6.0, 40.64], [6.0, 1.33, 38.73], [5.33, 6.0, 36.78], [5.96, 1.37, 34.86], [5.47, 6.02, 32.92], [5.6, 1.55, 30.8], [6.66, 3.34, 40.64], [0.66, 5.34, 38.73], [6.67, 3.34, 36.78], [0.7, 5.3, 34.86], [6.67, 3.34, 32.78], [1.05, 5.13, 30.8], [2.66, 4.67, 40.64], [3.33, 0.0, 38.73], [2.66, 4.67, 36.78], [3.33, 0.0, 34.77], [2.68, 4.53, 32.92], [3.33, 0.0, 31.37], [3.99, 2.0, 40.64], [4.66, 4.0, 38.73], [4.0, 2.0, 36.78], [4.7, 4.04, 34.86], [3.98, 2.14, 32.92], [4.88, 4.4, 30.8], [1.32, 0.67, 40.64], [1.99, 2.67, 38.73], [1.33, 0.67, 36.78], [1.96, 2.63, 34.86], [1.19, 0.65, 32.92], [1.79, 2.28, 30.8]], "largest_force_eV_per_A": 0.035}, "notes_on_the_results": {"warnings": ["The Fermi level has reached r²SCAN's own conduction band, whose carriers hold it back, so the barriers are less sure. The edges are read just behind the relaxed atoms.", "A negative barrier's size isn't reliable, since the edges were corrected after the charge had settled, and the k-mesh misses the band's extremum. It means that there is little or no barrier, and that the other is about the gap."]}, "run_times": ["structure search with the learned potential PET-MAD and D3 (110 atoms): 112 s on 16 vCPUs (AMD EPYC).", "r²SCAN+rVV10 potentials and edges of a bulk crystal in our DFT code (2 atoms): 7 s on 16 vCPUs (AMD EPYC).", "HSE06 band edges of a bulk crystal in our DFT code (2 atoms): 9 s on 16 vCPUs (AMD EPYC).", "r²SCAN+rVV10 relaxation of a slab in our DFT code, 2 runs (80 to 110 atoms): 711 to 2,796 s each on 16 vCPUs (Intel Xeon).", "r²SCAN+rVV10 single point of a slab in our DFT code, 2 runs (80 to 110 atoms): 484 to 3,386 s each on 16 vCPUs (Intel Xeon).", "r²SCAN+rVV10 relaxation of a slab in our DFT code (30 atoms): 26 s on 16 vCPUs (Intel Xeon).", "r²SCAN+rVV10 single point of a slab in our DFT code (30 atoms): 46 s on 16 vCPUs (Intel Xeon)."]}